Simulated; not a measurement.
{"material": "F-43m InAs(111)A on R-3m Bi₂Te₂Se(0001)", "family": "junctions of semiconductors and insulators", "design": {"substrate": "Bi2Te2Se", "film": "InAs", "fit": 1}, "method": "One abrupt interface between two stoichiometric slabs in vacuum, at 0 K, with the film strained to the substrate. Indices are on the axes of each space group's standard setting. Each crystal was relaxed beforehand in r²SCAN+rVV10 in VASP. The learned potential PET-MAD ranked its faces and endings, and with D3 chose the arrangement, and but for magnetic metals and some other magnets set the film's thinning and inner displacements and each slab's far face, which DFT holds as they are. r²SCAN+rVV10 in our DFT code (PAW, 480 eV, dipole correction) relaxed up to 6 Å on each side of the interface, and the same atoms of each slab alone, for up to three pairs of endings. The values are those of the pair with the highest work of separation less the cost of its two cuts, which is the potential's less what the bare slabs gain in DFT. Band edges are those of the unstrained bulk crystals in HSE06, plus any spin–orbit shift, lined up by the atoms' potentials in each slab's middle, and followed to the interface along any field there. The spin–orbit shifts of Bi₂Te₂Se and InAs are HSE06's own, on that build. They're how far the whole zone's edges move, against the mean potential, when the coupling is turned on. A bare slab's levels follow its field only until a band edge reaches the Fermi level, but the dipole follows it all the way, as the joined cell's levels do.", "check_against_measurements": {"summary": "The valence offsets were compared with published measurements on 103 pairs, whatever face was measured, and the conduction offsets on 40, many of them derived from measured gaps. They were 0.91 and 0.93 eV off (root mean square). Half of the valence offsets were within 0.38 eV, but 19 missed by over 1 eV, and the worst by 3.9 eV. Sorted afterwards, those with a face that is said to be made neutral by a partly filled plane, or with a warning of a field, did no better than predicting no change, and those with a gap of over 6 eV were about 1.2 eV off. The work and the dipole are unchecked. About a fifth of the library was added after this comparison: most of its magnets, ordered alloys and semimetals, every crystal of over 24 atoms, and those with Pr, Nd or a noble gas.", "properties": {"valence offset": {"bar": "missed, with a mean error in a change of 0.92 eV, against a bar of 0.35 and 1.76 for predicting no change", "least_change_taken_as_resolved": "0.95 eV"}, "conduction offset": {"bar": "missed, with a mean error in a change of 0.70 eV, against a bar of 0.35 and 1.42 for predicting no change", "least_change_taken_as_resolved": "0.95 eV"}}}, "known_limit": "Our DFT code often warns that a k-mesh, which is shifted off Γ, lacks the crystal's symmetry. For 107 bulk crystals with that warning, the HSE06 gaps were within 0.1 eV of VASP's. Its effect on the slabs is untested.", "warnings": ["Nothing tests how far the two crystals would react in time, or whether this interface could be grown. Other faces, endings or oxygen contents can give very different values."], "caution": "Some of these results are doubtful; see the notes after them.", "substrate": {"formula": "Bi2Te2Se", "space_group": "R-3m", "lattice_lengths_A": [4.306, 4.306, 30.945], "face": "(0001)", "cells_in_the_ending": 1, "outer_planes_before_relaxing": "Te, Bi at 1.8 Å", "on_the_relaxed_bare_face": "each element's outermost atom lies at a depth of 0.0 Å for Te, 1.8 Å for Bi and 3.6 Å for Se", "hse06_gap_eV": 0.24, "r2scan_rvv10_gap_without_spin_orbit_coupling_eV": 0.54, "spin_orbit_coupling_included": true, "bare_ionisation_energy_eV": 5.41, "bare_electron_affinity_eV": 5.17}, "film": {"formula": "InAs", "space_group": "F-43m", "lattice_lengths_A": [6.088, 6.088, 6.088], "face": "(111)A", "cells_in_the_ending": 4, "outer_planes_before_relaxing": "In₃, As₄ at 0.9 Å", "on_the_relaxed_bare_face": "each element's outermost atom lies at a depth of 0.0 Å for In and 0.1 Å for As", "note": "The lattice lengths are the unstrained crystal's, and the bare levels the strained film's.", "hse06_gap_eV": 0.27, "r2scan_rvv10_gap_without_spin_orbit_coupling_eV": 0.12, "spin_orbit_coupling_included": true, "bare_ionisation_energy_eV": 4.48, "bare_electron_affinity_eV": 4.2}, "fit": "4 cells of InAs(111)A on 4 of Bi₂Te₂Se(0001), with [1-10] along [1-210], in 64.2 Å² and 116 atoms; the film is strained by +0.0% and +0.0% in the plane and +0.0% along its normal", "values": {"valence_offset_eV": null, "conduction_offset_eV": null, "work_of_separation_J_per_m2": 0.38, "shortest_distance_across_A": 3.2, "interface_dipole_eV": null, "alignment": null}, "standard_errors": {"valence_offset_eV": null, "conduction_offset_eV": null, "interface_dipole_eV": null}, "definitions": {"valence_offset_eV": "The film's valence edge less the substrate's.", "conduction_offset_eV": "The film's conduction edge less the substrate's.", "work_of_separation_J_per_m2": "The energy to part the interface into two relaxed slabs, with the film still strained.", "shortest_distance_across_A": "The shortest distance between an atom of the substrate and one of the film.", "interface_dipole_eV": "How far joining raises the film's levels against the substrate's, from where a common vacuum level puts them.", "standard_errors": "Rough allowances for tied endings, a field in a slab, charge in r²SCAN's bands or a semimetal's gap on the k-mesh. They aren't statistical, and leave out the method's own error."}, "search": ["the learned potential PET-MAD, with D3's dispersion, relaxed 32 placings of 2 pairs of endings, and has a work of separation of 0.44 J/m² for this one", "Bi₂Te₂Se ends, before relaxing and in one cell of its face, in Te, Bi at 1.8 Å", "InAs(111)A is made neutral by a partly filled outer plane, and ends, before relaxing and in 4 cells of its face, in In₃, As₄ at 0.9 Å"], "other_endings": null, "bonding": "shortest distance across 3.20 Å (In–Te, the film's atom first); contacts within 1.17 times their covalent radii and 0.7 Å of both atoms' shortest: In–Te 4.7 per nm² at 3.20–3.21 Å", "structure": {"cell_A": [[8.613, 0.0, 0.0], [-4.306, 7.459, 0.0], [0.0, 0.0, 67.2]], "symbols": "Te Bi Se Bi Te Te Bi Se Bi Te Te Bi Se Bi Te Te Bi Se Bi Te Te Bi Se Bi Te Te Bi Se Bi Te Te Bi Se Bi Te Te Bi Se Bi Te Te Bi Se Bi Te Te Bi Se Bi Te Te Bi Se Bi Te Te Bi Se Bi Te In As As As As In In In In As As As As In In In In As As As As In In In In As As As As In In In In As As As As In In In In As As As As In In In In As As As As In In In", "substrate_atoms": 60, "positions_from_the_learned_potential_A": [[0.01, 0.0, 6.73], [2.16, 1.25, 8.48], [0.0, 2.49, 10.33], [4.31, 0.0, 12.17], [2.15, 1.24, 13.93], [0.0, 2.49, 17.03], [4.31, 0.0, 18.79], [2.15, 1.24, 20.64], [-0.0, 2.49, 22.48], [2.15, 3.73, 24.24], [2.15, 1.24, 27.35], [-0.0, 2.49, 29.11], [8.61, 0.0, 30.95], [2.14, 1.24, 32.77], [-0.01, 2.49, 34.51], [-2.14, 3.73, 6.73], [0.01, 4.98, 8.48], [-2.15, 6.22, 10.33], [2.15, 3.73, 12.17], [-0.0, 4.97, 13.93], [-2.15, 6.22, 17.03], [2.15, 3.73, 18.79], [-0.0, 4.97, 20.64], [-2.15, 6.22, 22.48], [-0.0, 7.46, 24.24], [0.0, 4.97, 27.35], [-2.15, 6.22, 29.11], [6.46, 3.73, 30.96], [0.04, 4.99, 32.79], [-2.16, 6.21, 34.5], [4.31, 0.0, 6.73], [6.47, 1.25, 8.48], [4.31, 2.49, 10.33], [8.61, 0.0, 12.17], [6.46, 1.24, 13.93], [4.31, 2.49, 17.03], [8.61, 0.0, 18.79], [6.46, 1.24, 20.64], [4.31, 2.49, 22.48], [6.46, 3.73, 24.24], [6.46, 1.24, 27.35], [4.31, 2.49, 29.11], [-0.01, 7.46, 30.95], [6.45, 1.18, 32.79], [4.3, 2.49, 34.51], [2.16, 3.73, 6.73], [4.31, 4.98, 8.48], [2.16, 6.22, 10.33], [6.46, 3.73, 12.17], [4.31, 4.97, 13.93], [2.15, 6.22, 17.03], [6.46, 3.73, 18.79], [4.31, 4.97, 20.64], [2.15, 6.22, 22.48], [4.31, 7.46, 24.24], [4.31, 4.97, 27.35], [2.15, 6.22, 29.11], [2.15, 3.73, 30.96], [4.25, 4.99, 32.79], [2.15, 6.21, 34.63], [4.29, 2.51, 60.47], [6.33, 1.33, 58.97], [2.26, 1.33, 58.96], [-0.02, 4.99, 59.44], [4.29, 4.87, 58.96], [2.01, 6.16, 58.27], [-2.04, 6.16, 58.27], [-0.01, 2.65, 58.27], [4.31, 2.51, 57.62], [2.14, 6.24, 55.57], [-2.17, 6.24, 55.57], [-0.01, 2.51, 55.57], [4.29, 2.51, 55.13], [2.14, 3.76, 54.61], [6.44, 3.76, 54.61], [8.6, 0.03, 54.61], [4.29, 0.03, 54.61], [2.14, 3.76, 51.97], [6.44, 3.76, 51.97], [8.6, 0.03, 51.97], [4.29, 0.03, 51.97], [2.14, 1.27, 51.09], [6.44, 1.27, 51.09], [4.29, 5.0, 51.09], [-0.02, 5.0, 51.09], [2.14, 1.27, 48.46], [6.44, 1.27, 48.46], [4.29, 5.0, 48.46], [-0.02, 5.0, 48.46], [-2.17, 6.24, 47.58], [2.14, 6.24, 47.58], [4.29, 2.51, 47.58], [-0.02, 2.51, 47.58], [-2.17, 6.24, 44.94], [2.14, 6.24, 44.94], [4.29, 2.51, 44.94], [-0.02, 2.51, 44.94], [6.44, 3.76, 44.06], [2.14, 3.76, 44.06], [4.29, 0.03, 44.06], [8.6, 0.03, 44.06], [-2.16, 3.75, 41.42], [2.14, 3.77, 41.45], [4.3, 0.02, 41.45], [8.59, 0.02, 41.45], [6.45, 1.26, 40.51], [2.14, 1.27, 40.62], [-0.0, 5.01, 40.52], [4.28, 5.01, 40.51], [6.45, 0.94, 37.88], [2.14, 1.28, 37.97], [0.27, 5.17, 37.88], [4.01, 5.17, 37.88], [-2.17, 6.08, 37.66], [-0.16, 2.6, 37.66], [4.45, 2.61, 37.66]], "relaxed_positions_A": [[0.01, 0.0, 6.73], [2.16, 1.25, 8.48], [0.0, 2.49, 10.33], [4.31, 0.0, 12.17], [2.15, 1.24, 13.93], [0.0, 2.49, 17.03], [4.31, 0.0, 18.79], [2.15, 1.24, 20.64], [0.0, 2.49, 22.48], [2.15, 3.73, 24.24], [2.15, 1.24, 27.35], [0.0, 2.49, 29.11], [8.61, 0.01, 30.96], [2.14, 1.24, 32.76], [-0.01, 2.49, 34.52], [-2.14, 3.73, 6.73], [0.01, 4.98, 8.48], [-2.15, 6.22, 10.33], [2.15, 3.73, 12.17], [0.0, 4.97, 13.93], [-2.15, 6.22, 17.03], [2.15, 3.73, 18.79], [0.0, 4.97, 20.64], [-2.15, 6.22, 22.48], [0.0, 7.46, 24.24], [0.0, 4.97, 27.35], [-2.15, 6.22, 29.11], [6.45, 3.73, 30.94], [0.03, 5.0, 32.8], [-2.17, 6.22, 34.52], [4.31, 0.0, 6.73], [6.47, 1.25, 8.48], [4.31, 2.49, 10.33], [8.61, 0.0, 12.17], [6.46, 1.24, 13.93], [4.31, 2.49, 17.03], [8.61, 0.0, 18.79], [6.46, 1.24, 20.64], [4.31, 2.49, 22.48], [6.46, 3.73, 24.24], [6.46, 1.24, 27.35], [4.31, 2.49, 29.11], [-0.01, 7.46, 30.96], [6.45, 1.2, 32.8], [4.29, 2.49, 34.52], [2.16, 3.73, 6.73], [4.31, 4.98, 8.48], [2.16, 6.22, 10.33], [6.46, 3.73, 12.17], [4.31, 4.97, 13.93], [2.15, 6.22, 17.03], [6.46, 3.73, 18.79], [4.31, 4.97, 20.64], [2.15, 6.22, 22.48], [4.31, 7.46, 24.24], [4.31, 4.97, 27.35], [2.15, 6.22, 29.11], [2.14, 3.73, 30.96], [4.26, 4.99, 32.8], [2.14, 6.22, 34.64], [4.31, 2.5, 60.49], [6.36, 1.32, 58.99], [2.28, 1.32, 58.98], [0.01, 4.98, 59.46], [4.31, 4.85, 58.98], [2.03, 6.15, 58.28], [-2.02, 6.15, 58.29], [0.01, 2.64, 58.28], [4.33, 2.5, 57.64], [2.16, 6.23, 55.58], [-2.15, 6.23, 55.59], [0.01, 2.5, 55.58], [4.31, 2.5, 55.15], [2.16, 3.75, 54.63], [6.47, 3.75, 54.63], [8.62, 0.02, 54.63], [4.31, 0.02, 54.63], [2.16, 3.75, 51.99], [6.47, 3.75, 51.99], [8.62, 0.02, 51.99], [4.31, 0.02, 51.99], [2.16, 1.26, 51.11], [6.47, 1.26, 51.11], [4.31, 4.99, 51.11], [0.01, 4.99, 51.11], [2.16, 1.26, 48.48], [6.47, 1.26, 48.48], [4.31, 4.99, 48.48], [0.01, 4.99, 48.48], [-2.15, 6.23, 47.6], [2.16, 6.23, 47.6], [4.31, 2.5, 47.6], [0.01, 2.5, 47.6], [-2.15, 6.23, 44.96], [2.16, 6.23, 44.96], [4.31, 2.5, 44.96], [0.01, 2.5, 44.96], [6.47, 3.75, 44.08], [2.16, 3.75, 44.08], [4.31, 0.02, 44.08], [8.62, 0.02, 44.08], [-2.17, 3.76, 41.43], [2.14, 3.76, 41.46], [4.31, 0.02, 41.46], [8.6, 0.02, 41.46], [6.45, 1.25, 40.53], [2.15, 1.27, 40.61], [0.0, 5.0, 40.53], [4.28, 5.01, 40.52], [6.46, 0.94, 37.87], [2.16, 1.26, 37.94], [0.28, 5.15, 37.87], [3.97, 5.18, 37.87], [-2.17, 6.05, 37.72], [-0.16, 2.6, 37.72], [4.47, 2.62, 37.72]], "largest_force_eV_per_A": 0.025}, "notes_on_the_results": {"warnings": ["Spin–orbit coupling may close or invert Bi₂Te₂Se's gap, so its edges may be out by a few tenths of an eV.", "InAs's bare levels, and so the dipole, are those of its partly filled plane, and may be far from a real surface's. So may the line-up, where the crystals hardly bond.", "The comparison with measurements had no search of the whole zone, and took every spin–orbit shift from r²SCAN, so it doesn't test how the edges of Bi₂Te₂Se and InAs are found here."], "why_null": "Values of valence_offset_eV, conduction_offset_eV, interface_dipole_eV, alignment and other_endings that aren't known to be sound are left out."}, "run_times": ["structure search with the learned potential PET-MAD and D3 (116 atoms): 275 s on 16 vCPUs (AMD EPYC).", "r²SCAN+rVV10 potentials and edges of a bulk crystal in our DFT code, 2 runs (2 to 5 atoms): 4 to 8 s each on 16 vCPUs (AMD EPYC).", "HSE06 band edges of a bulk crystal in our DFT code, 2 runs (2 to 5 atoms): 6 to 10 s each on 16 vCPUs (AMD EPYC).", "r²SCAN+rVV10 relaxation of a slab in our DFT code, 5 runs (56 to 116 atoms): 25 to 407 s each on 16 vCPUs (AMD EPYC).", "r²SCAN+rVV10 single point of a slab in our DFT code, 5 runs (56 to 116 atoms): 84 to 1,039 s each on 16 vCPUs (AMD EPYC, Intel Xeon).", "HSE06 band edges of Bi₂Te₂Se, at listed points and over the zone, in our DFT code (5 atoms): 17 s on 16 vCPUs (Intel Xeon).", "HSE06 band edges of Bi₂Te₂Se over the zone, without and with spin–orbit coupling, each started from r²SCAN, in our DFT code (5 atoms): 172 s on 16 vCPUs (Intel Xeon).", "HSE06 band edges of InAs, at listed points and over the zone, in our DFT code (2 atoms): 9 s on 16 vCPUs (AMD EPYC).", "HSE06 band edges of InAs over the zone, without and with spin–orbit coupling, each started from r²SCAN, in our DFT code (2 atoms): 99 s on 16 vCPUs (Intel Xeon)."]}